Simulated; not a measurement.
{"formula": "FrCuCl3", "space_group": "C2/c", "property": "Bader charges", "method": {"name": "r²SCAN+rVV10, with Bader's analysis of the density", "program": "our DFT code", "known_error": "In our tests on over 100 crystals, our DFT code's and VASP's mean charges of an element differed by 0.01 e in the median, and by about 0.3 e at most, in perchlorates, where our DFT code's match a calculation with all the electrons."}, "notes": ["Sites are numbered by element in the order of the structure's list, and are given only where an element's atoms differ by 0.05 e or more.", "A Bader charge is not an oxidation state: in a salt it's usually smaller, and in an alloy it also counts how the atoms share the space.", "Our own script averages the atoms' charges, and gives any maximum of the density on a bond between two like atoms of a non-metal or metalloid to those atoms.", "The values leave out spin–orbit coupling.", "The remaining notes are on the crystal's structure and ground state.", "Nearly all the compounds of Fr from which the hull is built are copies of like elements' compounds, so a missing competing phase is likelier than usual.", "Without a U, the gap in r²SCAN+rVV10 of a compound with moments on an open d shell can be several times too narrow.", "r²SCAN+rVV10 can choose the wrong magnetic order, or give one to a crystal that really has none."], "structure": {"cell": {"a": 7.29, "b": 12.346, "c": 6.074, "beta": 94.83}, "sites": [["Fr", "4e", 0, 0.3367, 0.25], ["Cu", "4a", 0, 0, 0], ["Cl", "4e", 0, 0.855, 0.25], ["Cl", "8f", 0.2352, 0.0818, 0.2153]], "relaxed_in": "r²SCAN+rVV10", "starting_structure": "a guess, made by putting other elements into another crystal's structure, with its cell estimated from like compounds, by learned potentials and a fit to DFT's volumes"}, "values": {"mean_charges_e": {"Fr": 0.89, "Cu": 1.01, "Cl": -0.63}, "charges_of_unlike_sites_e": {"Cl1": -0.59, "Cl2": -0.66}, "mean_basin_volumes_Å3": {"Fr": 40.1, "Cu": 10.6, "Cl": 28.5}}, "ground_state": {"method": "r²SCAN+rVV10", "program": "our DFT code", "energy_above_hull_meV_per_atom": 0, "magnetic_order": "antiferromagnetic"}, "run_times": {"this_property": ["Our DFT code, r²SCAN+rVV10 single point with Bader charges (20 atoms, 72 k-points, spin-polarised): 29 s on 16 vCPUs (AMD EPYC)."]}}